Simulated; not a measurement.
{"formula": "CuGa5Te8", "space_group": "C2", "property": "Raman spectrum", "method": {"name": "harmonic modes at Γ, from force constants by displacements in r²SCAN+rVV10, and Born charges and Raman tensors by perturbation theory in r²SCAN, with Placzek's formula for a powder's areas at 532 nm and 300 K, off resonance", "program": "The DFT code, with our own scripts for the modes, their symmetries and their areas", "known_error": "In our tests on 40 insulators, half of 110 measured Raman lines were met within 1.4%, and nine in ten within 7%."}, "notes": ["Strongest means of largest area. Widths aren't calculated, and a narrow line may stand taller.", "Only a few kinds of bond are examined in naming a mode's motion, so it may also stretch others.", "Copper's filled 3d levels lie too high in r²SCAN, which often makes the gap far too narrow, so the electrons' response may be several times too large.", "Stability away from Γ wasn't calculated.", "The values leave out spin–orbit coupling.", "The remaining notes are on the crystal's structure and ground state.", "The ground state's two gaps alone don't show whether spin–orbit coupling has inverted the bands.", "r²SCAN+rVV10 puts Cu's and Ag's filled d levels too high, so such a compound's gap is typically 0.6 to 1.1 eV too narrow, and can close.", "With spin–orbit coupling a gap in r²SCAN+rVV10 is usually too narrow, unless the bands are inverted, so it needn't be nearer the real one than the gap without."], "caution": "Some of these results are doubtful; see the notes after them.", "values": {"lines_allowed_by_symmetry": 39, "strongest_line_cm-1": null, "strongest_line_percent_of_area": null, "strongest_line_efficiency_1e-9_per_cm_per_sr": null, "total_efficiency_1e-9_per_cm_per_sr": null, "lines": [{"frequency_cm-1": 33, "symmetry": "A", "area_percent_of_strongest": null, "kinetic_energy_and_motion": "Te 68%, Ga 27%"}, {"frequency_cm-1": 42, "symmetry": "B", "area_percent_of_strongest": null, "kinetic_energy_and_motion": "Te 64%, Ga 25%"}, {"frequency_cm-1": 44, "symmetry": "A", "area_percent_of_strongest": null, "kinetic_energy_and_motion": "Te 77%, Ga 23%"}, {"frequency_cm-1": 51, "symmetry": "B", "area_percent_of_strongest": null, "kinetic_energy_and_motion": "Te 71%, Ga 28%"}, {"frequency_cm-1": 51, "symmetry": "B", "area_percent_of_strongest": null, "kinetic_energy_and_motion": "Te 63%, Ga 19%, Cu 18%"}, {"frequency_cm-1": 57, "symmetry": "A", "area_percent_of_strongest": null, "kinetic_energy_and_motion": "Te 83%"}, {"frequency_cm-1": 61, "symmetry": "B", "area_percent_of_strongest": null, "kinetic_energy_and_motion": "Te 70%, Ga 25%"}, {"frequency_cm-1": 62, "symmetry": "B", "area_percent_of_strongest": null, "kinetic_energy_and_motion": "Te 71%, Ga 27%"}, {"frequency_cm-1": 72, "symmetry": "A", "area_percent_of_strongest": null, "kinetic_energy_and_motion": "Te 66%, Ga 25%"}, {"frequency_cm-1": 75, "symmetry": "B", "area_percent_of_strongest": null, "kinetic_energy_and_motion": "Te 69%, Ga 20%"}, {"frequency_cm-1": 78, "symmetry": "B", "area_percent_of_strongest": null, "kinetic_energy_and_motion": "Te 68%, Ga 26%"}, {"frequency_cm-1": 78, "symmetry": "A", "area_percent_of_strongest": null, "kinetic_energy_and_motion": "Te 55%, Ga 38%"}, {"frequency_cm-1": 84, "symmetry": "B", "area_percent_of_strongest": null, "kinetic_energy_and_motion": "Te 73%, Ga 27%"}, {"frequency_cm-1": 97, "symmetry": "A", "area_percent_of_strongest": null, "kinetic_energy_and_motion": "Te 74%, Ga 26%"}, {"frequency_cm-1": 100, "symmetry": "B", "area_percent_of_strongest": null, "kinetic_energy_and_motion": "Te 79%, Ga 21%"}, {"frequency_cm-1": 107, "symmetry": "A", "area_percent_of_strongest": null, "kinetic_energy_and_motion": "Te 100%"}, {"frequency_cm-1": 124, "symmetry": "A", "area_percent_of_strongest": null, "kinetic_energy_and_motion": "Te 93%"}, {"frequency_cm-1": 133, "symmetry": "A", "area_percent_of_strongest": null, "kinetic_energy_and_motion": "Te 99%"}, {"frequency_cm-1": 135, "symmetry": "B", "area_percent_of_strongest": null, "kinetic_energy_and_motion": "Te 95%"}, {"frequency_cm-1": 141, "symmetry": "A", "area_percent_of_strongest": null, "kinetic_energy_and_motion": "Te 94%"}, {"frequency_cm-1": 143, "symmetry": "A", "area_percent_of_strongest": null, "kinetic_energy_and_motion": "Te 99%"}, {"frequency_cm-1": 157, "symmetry": "B", "area_percent_of_strongest": null, "kinetic_energy_and_motion": "Cu 66%, Te 31%; stretches Cu–Te"}, {"frequency_cm-1": 162, "symmetry": "B", "area_percent_of_strongest": null, "kinetic_energy_and_motion": "Cu 66%, Te 32%; stretches Cu–Te"}, {"frequency_cm-1": 167, "symmetry": "B", "area_percent_of_strongest": null, "kinetic_energy_and_motion": "Ga 64%, Te 35%; stretches Ga–Te"}, {"frequency_cm-1": 172, "symmetry": "A", "area_percent_of_strongest": null, "kinetic_energy_and_motion": "Te 37%, Ga 34%, Cu 29%; stretches Ga–Te and Cu–Te"}, {"frequency_cm-1": 172, "symmetry": "A", "area_percent_of_strongest": null, "kinetic_energy_and_motion": "Cu 36%, Te 33%, Ga 31%; stretches Cu–Te and Ga–Te"}, {"frequency_cm-1": 173, "symmetry": "B", "area_percent_of_strongest": null, "kinetic_energy_and_motion": "Ga 59%, Te 41%; stretches Ga–Te"}, {"frequency_cm-1": 176, "symmetry": "B", "area_percent_of_strongest": null, "kinetic_energy_and_motion": "Ga 69%, Te 31%; stretches Ga–Te"}, {"frequency_cm-1": 191, "symmetry": "B", "area_percent_of_strongest": null, "kinetic_energy_and_motion": "Ga 72%, Te 28%; stretches Ga–Te"}, {"frequency_cm-1": 193, "symmetry": "B", "area_percent_of_strongest": null, "kinetic_energy_and_motion": "Ga 74%, Te 26%; stretches Ga–Te"}, {"frequency_cm-1": 198, "symmetry": "A", "area_percent_of_strongest": null, "kinetic_energy_and_motion": "Ga 60%, Te 40%; stretches Ga–Te"}, {"frequency_cm-1": 202, "symmetry": "A", "area_percent_of_strongest": null, "kinetic_energy_and_motion": "Ga 62%, Te 38%; stretches Ga–Te"}, {"frequency_cm-1": 206, "symmetry": "B", "area_percent_of_strongest": null, "kinetic_energy_and_motion": "Ga 73%, Te 27%; stretches Ga–Te"}, {"frequency_cm-1": 213, "symmetry": "B", "area_percent_of_strongest": null, "kinetic_energy_and_motion": "Ga 67%, Te 33%; stretches Ga–Te"}, {"frequency_cm-1": 214, "symmetry": "A", "area_percent_of_strongest": null, "kinetic_energy_and_motion": "Ga 76%, Te 24%; stretches Ga–Te"}, {"frequency_cm-1": 221, "symmetry": "A", "area_percent_of_strongest": null, "kinetic_energy_and_motion": "Ga 77%, Te 23%; stretches Ga–Te"}, {"frequency_cm-1": 224, "symmetry": "A", "area_percent_of_strongest": null, "kinetic_energy_and_motion": "Ga 75%, Te 25%; stretches Ga–Te"}, {"frequency_cm-1": 225, "symmetry": "B", "area_percent_of_strongest": null, "kinetic_energy_and_motion": "Ga 72%, Te 28%; stretches Ga–Te"}, {"frequency_cm-1": 227, "symmetry": "B", "area_percent_of_strongest": null, "kinetic_energy_and_motion": "Ga 76%, Te 24%; stretches Ga–Te"}], "optical_modes_by_where_symmetry_allows_them": {"Raman and infrared": "18A + 21B"}, "mean_electronic_permittivity": 10.54}, "structure": {"cell": {"a": 8.399, "b": 11.806, "c": 8.395, "beta": 89.92}, "sites": [["Cu", "2a", 0, 0, 0], ["Ga", "2a", 0, 0.4889, 0], ["Ga", "2b", 0, 0.0103, 0.5], ["Ga", "2b", 0, 0.4992, 0.5], ["Ga", "4c", 0.2368, 0.2496, 0.7531], ["Te", "4c", 0.0123, 0.6337, 0.7523], ["Te", "4c", 0.0224, 0.1303, 0.2427], ["Te", "4c", 0.2417, 0.8684, 0.9858], ["Te", "4c", 0.2468, 0.8667, 0.5192]], "relaxed_in": "r²SCAN+rVV10", "starting_structure": "a guess, made by putting other elements into another crystal's structure, and relaxing or resizing it with learned potentials"}, "ground_state": {"method": "r²SCAN+rVV10", "program": "dft", "energy_above_hull_meV_per_atom": 0, "magnetic_order": "none"}, "notes_on_the_results": {"notes": ["In r²SCAN+rVV10 the least direct gap is only 0.39 eV, under our limit of 0.7 eV, below which a response of third order depends strongly on the gap, and may not be converged. So the lines' areas are unsettled, and nothing that rests on them counts as a value.", "Its lines under 50 cm⁻¹ aren't counted among the strongest, in the shares or in the efficiencies. They lie close to the laser's own line, and their areas go nearly as the inverse square of an unsure frequency. As calculated, and in percent of the strongest line above 50 cm⁻¹, those areas are 5 at 33, under 1 at 42 and 1 at 44 cm⁻¹.", "By the unsettled areas, the line of largest area above 50 cm⁻¹, at 107 cm⁻¹ and of symmetry A, has an efficiency of 13670 × 10⁻⁹ per cm and steradian, and 28% of the area of all the transverse lines above 50 cm⁻¹. Together, they have 48420 × 10⁻⁹ per cm and steradian.", "In the vibration at 107 cm⁻¹, with the largest move of an atom taken as 0.1 Å, the first-order changes of length include +0.05 Å for Cu–Te (2.56 Å long) and +0.02 to +0.06 Å for Ga–Te (2.59 to 2.69 Å long, and changing most at 2.68).", "For the three strongest lines above 50 cm⁻¹ by the unsettled areas, the sites with at least 15% of the kinetic energy are: Te3 (30%), Te2 (28%), Te4 (22%) and Te1 (20%) in the A line at 107 cm⁻¹; Ga1 (37%) and Ga4 (31%) in the A line at 214 cm⁻¹; Te4 (32%), Te3 (28%), Te2 (18%) and Te1 (16%) in the A line at 141 cm⁻¹. An element's sites are numbered in the structure's order.", "With a least direct gap of only 0.39 eV in r²SCAN+rVV10, the Raman strengths are rough, and in our test a gap of 1.2 eV gave ZnO the wrong strongest line. They grow fast as a gap narrows, so any error in the gap shows in them, and a laser of 2.33 eV that is near the real gap, or above it, gives other strengths, by resonance.", "Polar modes are given at their transverse frequencies, with only the Raman area that is scattered within about 15 cm⁻¹ of those. Their longitudinal and oblique waves scatter at other frequencies, up to 234 cm⁻¹, and are left out of the lines, the total and the shares.", "The remaining notes are on the crystal's structure and ground state.", "An estimate puts this formula's other structure higher. It rests on a stored DFT result in the DFT code's r²SCAN, shifted by a fit to the scale of the DFT code's r²SCAN+rVV10. Only the shift depends on a structure that a learned potential relaxed."]}, "run_times": {"this_property": ["r²SCAN+rVV10 finite-difference Γ-point phonons with their ground state (14 atoms, 5×5×5 k-mesh): 17 min on 16 vCPUs (Intel Xeon).", "r²SCAN DFPT permittivity and Born charges with their ground state (14 atoms, 5×5×5 k-mesh, further k-points of its own for the field's response): 10 min on 16 vCPUs (Intel Xeon).", "r²SCAN DFPT Raman tensors and χ⁽²⁾ with their ground state (14 atoms, 48 k-points, 7×7×7 k-mesh for the density and further k-points of its own for the field's response): 53 min on 16 vCPUs (Intel Xeon).", "Together these used 22 vCPU-hours."]}}